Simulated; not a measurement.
{"material": "P6₃/mmc V₂GaC(0001) on Pnma LaYO₃(110)", "family": "metals on semiconductors and insulators", "design": {"substrate": "LaYO3", "film": "V2GaC", "fit": 1}, "method": "One abrupt interface between two stoichiometric slabs in vacuum, at 0 K, with the film strained to the substrate. Indices are on the axes of each space group's standard setting. Each crystal was relaxed beforehand in r²SCAN+rVV10 in VASP. The learned potential PET-MAD ranked its faces and endings, and with D3 chose the arrangement, and but for magnetic metals and some other magnets set the film's thinning and inner displacements and each slab's far face, which DFT holds as they are. r²SCAN+rVV10 in our DFT code (PAW, 480 eV, dipole correction) relaxed up to 6 Å on each side of the interface, and the same atoms of each slab alone, for up to three pairs of endings. The values are those of the pair with the highest work of separation less the cost of its two cuts, which is the potential's less what the bare slabs gain in DFT. Band edges are those of the unstrained bulk crystals in HSE06, plus any spin–orbit shift from r²SCAN in VASP, lined up by the atoms' potentials in each slab's middle, and followed to the interface along any field there.", "check_against_measurements": {"summary": "The barriers were compared with published measurements on 249 pairs, whatever face was measured and with a pair's two barriers related by its measured gap, and were 0.45 eV off for electrons and 0.53 for holes (root mean square), with the largest misses on wide gaps. Their differences between two substrates under one metal beat predicting none, though for electrons only narrowly without the gaps of over 5 eV, but those between two metals on one substrate didn't: they were 0.44 eV off against 0.38, though 70% of those measured at 0.2 eV or more had the right sign. The works were compared with those of 62 pairs, mostly from liquid drops on ceramics or glass and then raised by 28% (the median by which the solid metals' calculated surface energies exceed their liquids' measured surface tensions), and were 0.76 J/m² too high on average, most of all on nitrides, SiC and diamond, and their differences were worse than predicting none (1.04 against 0.54 J/m²). The dipole is unchecked. Where two metals' barriers were calculated to differ by 0.65 eV or more, the measured difference was typically a third of that, so a ranking of metals is the calculation's, and may not hold in real contacts. The 25 electron barriers that were calculated at 0.6 eV or less, with 1.5 eV or more for holes, were 0.5 eV too low on average. About a fifth of the library was added after this comparison: most of its magnets, ordered alloys and semimetals, every crystal of over 24 atoms, and those with Pr, Nd or a noble gas. Eleven electron barriers with those metals, seven of them Cr's, were then 0.77 eV off, or 0.43 without Cr on BN, which was 2.2 eV too low. Three more were stopped unfinished.", "properties": {"electron barrier": {"bar": "missed, with an error in a change of substrate of 0.63 eV, against a bar of 0.40 and 1.31 for predicting no change", "least_change_taken_as_resolved": "0.65 eV"}, "hole barrier": {"bar": "missed, with an error in a change of substrate of 0.80 eV, against a bar of 0.40 and 1.71 for predicting no change", "least_change_taken_as_resolved": "0.8 eV"}}, "failed": {"a barrier's change between two metals on one substrate": "an error of 0.44 eV, against a bar of 0.40 and 0.38 for predicting no change", "work of separation": "an error in a change of 1.04 J/m², against a bar of 0.45 and 0.54 for predicting no change"}}, "known_limit": "Against measurements of liquid metals on crystals with a gap, this method's works of separation did worse than predicting no change. They are those of ideal, clean faces, and can be many times the measured ones, above all on diamond, SiC and nitrides.", "warnings": ["Nothing tests how far the two crystals would react in time, or whether this interface could be grown. Other faces, endings or oxygen contents can give very different values."], "caution": "Some of these results are doubtful; see the notes after them.", "substrate": {"formula": "LaYO3", "space_group": "Pnma", "lattice_lengths_A": [6.075, 8.487, 5.868], "face": "(110)", "cells_in_the_ending": 1, "outer_planes_before_relaxing": "La, O₂ at 0.4 Å, O at 0.9 Å, Y₂ at 1.5 Å (the cut goes through a plane of LaO₃, and leaves it partly filled, with O₂)", "on_the_relaxed_bare_face": "each element's outermost atom lies at a depth of 0.0 Å for La, 0.2 Å for O and 1.3 Å for Y", "hse06_gap_eV": 6.36, "r2scan_rvv10_gap_without_spin_orbit_coupling_eV": 4.99, "spin_orbit_coupling_included": true, "bare_ionisation_energy_eV": 5.28, "bare_electron_affinity_eV": -1.08}, "film": {"formula": "V2GaC", "space_group": "P6_3/mmc", "lattice_lengths_A": [2.912, 2.912, 12.758], "face": "(0001)", "cells_in_the_ending": 1, "outer_planes_before_relaxing": "V, C at 1.1 Å, V at 2.2 Å", "on_the_relaxed_bare_face": "each element's outermost atom lies at a depth of 0.0 Å for V, 1.0 Å for C and 4.2 Å for Ga", "note": "The lattice lengths are the unstrained crystal's, and the bare levels the strained film's.", "bare_work_function_eV": 4.78}, "fit": "8 cells of V₂GaC(0001) on 1 of LaYO₃(110), with [11-20] along [001], in 61.2 Å² and 144 atoms; the film is strained by +3.5% and +0.8% in the plane and −1.6% along its normal", "values": {"electron_barrier_eV": 1.99, "hole_barrier_eV": 4.36, "work_of_separation_J_per_m2": 1.85, "shortest_distance_across_A": 2.0, "interface_dipole_eV": 3.87}, "standard_errors": {}, "definitions": {"electron_barrier_eV": "The substrate's conduction edge less the Fermi level.", "hole_barrier_eV": "The Fermi level less the substrate's valence edge.", "work_of_separation_J_per_m2": "The energy to part the interface into two relaxed slabs, with the film still strained.", "shortest_distance_across_A": "The shortest distance between an atom of the substrate and one of the film.", "interface_dipole_eV": "How far joining raises the film's levels against the substrate's, from where a common vacuum level puts them."}, "search": ["the learned potential PET-MAD, with D3's dispersion, relaxed 32 placings of 2 pairs of endings, and has a work of separation of 2.32 J/m² for this one", "LaYO₃ ends, before relaxing and in one cell of its face, in La, O₂ at 0.4 Å, O at 0.9 Å, Y₂ at 1.5 Å (the cut goes through a plane of LaO₃, and leaves it partly filled, with O₂)", "V₂GaC ends, before relaxing and in one cell of its face, in V, C at 1.1 Å, V at 2.2 Å"], "other_endings": ["in the same DFT with V₂GaC ending in Ga, V at 2.1 Å, which ranks 0.11 J/m² behind: electron barrier 3.14 eV, hole barrier 3.22 eV, dipole +2.29 eV and work of separation 1.74 J/m², with a bare work function of 4.34 eV for V₂GaC and Ga–O nearest across (its joined cell's furthest atom, of Ga, moved 3.27 Å; less sure, for a rearranged joined cell and the start of a reaction or of mixing)"], "bonding": "shortest distance across 2.00 Å (V–O, the film's atom first); contacts within 1.17 times their covalent radii and 0.7 Å of both atoms' shortest: V–O 11.4 per nm² at 2.00–2.17 Å, V–La 1.6 per nm² at 2.78 Å, V–Y 3.3 per nm² at 3.13–3.44 Å", "structure": {"cell_A": [[5.868, 0.0, 0.0], [0.0, 10.437, 0.0], [0.0, 0.0, 44.8]], "symbols": "La O O O Y Y O O La O O La O O Y Y O O La O O La O O Y Y O O La O O La O O Y Y O O La O O La O O Y Y O O La O O La O O Y Y O O La O O La O O Y Y O O La O O La O O Y Y O O O La Ga V C V Ga V C V Ga V C V Ga V C V Ga V C V Ga V C V Ga V C V Ga V C V Ga V C V Ga V C V Ga V C V Ga V C V Ga V C V Ga V C V Ga V C V Ga V C V", "substrate_atoms": 80, "positions_from_the_learned_potential_A": [[0.0, 0.41, 6.5], [0.98, 8.81, 6.82], [3.73, 0.08, 6.91], [5.11, 2.58, 7.19], [3.12, 2.03, 7.88], [0.06, 7.21, 7.92], [1.22, 0.8, 8.43], [2.2, 3.8, 8.77], [2.73, 9.2, 8.66], [4.95, 5.61, 9.08], [1.75, 7.03, 9.14], [0.0, 3.44, 9.23], [5.05, 8.65, 9.25], [4.03, 1.31, 9.67], [5.86, 0.15, 10.3], [2.99, 5.4, 10.13], [1.8, 9.46, 10.85], [0.74, 2.08, 11.2], [0.1, 7.22, 11.26], [4.04, 3.84, 11.43], [1.2, 5.17, 11.56], [3.01, 1.76, 11.75], [3.7, 6.89, 11.77], [4.74, 10.0, 12.09], [2.93, 8.84, 12.7], [0.0, 3.62, 12.7], [1.13, 7.68, 13.32], [2.17, 0.34, 13.64], [2.84, 5.52, 13.69], [4.74, 2.06, 13.87], [1.81, 3.41, 14.0], [5.77, 10.39, 14.18], [5.1, 5.13, 14.23], [4.06, 8.23, 14.56], [0.0, 7.07, 15.17], [2.93, 1.85, 15.17], [1.81, 5.91, 15.79], [0.76, 9.01, 16.11], [0.09, 3.75, 16.16], [4.06, 0.29, 16.34], [1.13, 1.64, 16.47], [3.03, 8.62, 16.65], [3.7, 3.37, 16.7], [4.74, 6.47, 17.03], [2.93, 5.3, 17.64], [0.0, 0.08, 17.64], [1.13, 4.14, 18.26], [2.17, 7.24, 18.58], [2.84, 1.99, 18.63], [4.74, 8.96, 18.81], [1.81, 10.31, 18.94], [5.77, 6.85, 19.12], [5.1, 1.6, 19.17], [4.06, 4.7, 19.5], [0.0, 3.54, 20.11], [2.93, 8.75, 20.11], [1.68, 2.22, 20.79], [0.78, 5.46, 21.11], [0.12, 0.17, 21.12], [4.13, 7.25, 21.29], [1.22, 8.61, 21.52], [3.09, 5.2, 21.64], [3.69, 10.3, 21.59], [4.72, 3.09, 21.97], [3.04, 1.79, 22.4], [0.06, 6.98, 22.68], [1.53, 0.57, 23.67], [2.29, 3.56, 23.89], [2.88, 8.88, 23.5], [4.68, 5.41, 23.67], [2.06, 6.71, 23.65], [5.71, 3.41, 24.1], [5.14, 8.75, 23.75], [4.46, 1.31, 24.16], [5.77, 10.22, 25.16], [3.0, 5.41, 25.15], [1.73, 9.63, 26.45], [0.33, 1.66, 26.54], [4.57, 4.11, 26.36], [2.66, 1.75, 25.54], [4.74, 4.31, 38.3], [0.33, 3.43, 36.25], [4.73, 2.56, 35.18], [4.73, 4.3, 34.1], [0.34, 3.44, 32.04], [4.74, 4.32, 29.98], [4.74, 2.58, 28.94], [0.26, 3.4, 27.71], [3.27, 6.92, 38.3], [4.73, 6.04, 36.25], [3.26, 5.17, 35.18], [3.26, 6.91, 34.1], [4.73, 6.06, 32.02], [3.3, 6.96, 29.88], [3.25, 5.21, 28.91], [4.73, 5.95, 27.78], [1.8, 4.31, 38.3], [3.26, 3.43, 36.25], [1.8, 2.56, 35.18], [1.8, 4.3, 34.1], [3.24, 3.42, 32.03], [1.76, 4.29, 29.93], [1.79, 2.58, 28.86], [3.33, 3.52, 27.88], [0.33, 6.92, 38.3], [1.8, 6.04, 36.25], [0.33, 5.17, 35.18], [0.33, 6.91, 34.1], [1.8, 6.05, 32.01], [0.3, 6.92, 29.9], [0.31, 5.14, 28.86], [1.75, 6.07, 27.91], [4.74, 9.52, 38.3], [0.33, 8.65, 36.25], [4.73, 7.78, 35.18], [4.73, 9.52, 34.1], [0.31, 8.62, 32.02], [4.7, 9.44, 29.9], [4.72, 7.78, 28.7], [0.41, 8.68, 27.81], [3.27, 1.7, 38.3], [4.73, 0.83, 36.25], [3.26, 10.39, 35.18], [3.26, 1.69, 34.1], [4.71, 0.79, 32.02], [3.24, 1.68, 29.94], [3.27, 10.39, 28.87], [4.81, 0.87, 27.9], [1.8, 9.52, 38.3], [3.26, 8.65, 36.25], [1.8, 7.78, 35.18], [1.8, 9.52, 34.1], [3.28, 8.62, 32.03], [1.82, 9.5, 29.99], [1.83, 7.82, 28.86], [3.17, 8.77, 27.66], [0.33, 1.7, 38.3], [1.8, 0.83, 36.25], [0.33, 10.39, 35.18], [0.33, 1.69, 34.1], [1.81, 0.82, 32.04], [0.35, 1.73, 29.99], [0.3, 10.36, 28.97], [1.71, 0.75, 27.92]], "relaxed_positions_A": [[0.0, 0.41, 6.5], [0.98, 8.81, 6.82], [3.73, 0.08, 6.91], [5.11, 2.58, 7.19], [3.12, 2.03, 7.88], [0.06, 7.21, 7.92], [1.22, 0.8, 8.43], [2.2, 3.8, 8.77], [2.73, 9.2, 8.66], [4.95, 5.61, 9.08], [1.75, 7.03, 9.14], [0.0, 3.44, 9.23], [5.05, 8.65, 9.25], [4.03, 1.31, 9.67], [5.86, 0.15, 10.3], [2.99, 5.4, 10.13], [1.8, 9.46, 10.85], [0.74, 2.08, 11.2], [0.1, 7.22, 11.26], [4.04, 3.84, 11.43], [1.2, 5.17, 11.56], [3.01, 1.76, 11.75], [3.7, 6.89, 11.77], [4.74, 10.0, 12.09], [2.93, 8.84, 12.7], [0.0, 3.62, 12.7], [1.13, 7.68, 13.32], [2.17, 0.34, 13.64], [2.84, 5.52, 13.69], [4.74, 2.06, 13.87], [1.81, 3.41, 14.0], [5.77, 10.39, 14.18], [5.1, 5.13, 14.23], [4.06, 8.23, 14.56], [0.0, 7.07, 15.17], [2.93, 1.85, 15.17], [1.81, 5.91, 15.79], [0.76, 9.01, 16.11], [0.09, 3.75, 16.16], [4.06, 0.29, 16.34], [1.13, 1.64, 16.47], [3.03, 8.62, 16.65], [3.7, 3.37, 16.7], [4.74, 6.47, 17.03], [2.93, 5.3, 17.64], [0.0, 0.08, 17.64], [1.13, 4.14, 18.26], [2.17, 7.24, 18.58], [2.84, 1.99, 18.63], [4.74, 8.96, 18.81], [1.81, 10.31, 18.94], [5.77, 6.85, 19.12], [5.1, 1.6, 19.17], [4.06, 4.7, 19.5], [0.0, 3.54, 20.11], [2.93, 8.75, 20.11], [1.7, 2.26, 20.76], [0.77, 5.47, 21.07], [0.11, 0.15, 21.21], [4.13, 7.25, 21.31], [1.17, 8.57, 21.45], [3.07, 5.17, 21.65], [3.69, 10.29, 21.56], [4.7, 3.06, 21.95], [3.01, 1.78, 22.41], [0.06, 6.94, 22.69], [1.52, 0.47, 23.57], [2.2, 3.55, 23.78], [2.94, 8.83, 23.46], [4.65, 5.39, 23.68], [2.08, 6.67, 23.57], [5.67, 3.36, 24.15], [5.18, 8.72, 23.77], [4.49, 1.2, 24.1], [5.84, 10.21, 25.15], [2.96, 5.34, 25.11], [1.78, 9.73, 26.53], [0.37, 1.74, 26.56], [4.09, 3.62, 26.03], [2.7, 1.72, 25.51], [4.77, 4.42, 38.32], [0.37, 3.55, 36.27], [4.77, 2.68, 35.19], [4.77, 4.41, 34.12], [0.36, 3.56, 32.07], [4.78, 4.44, 29.96], [4.77, 2.69, 28.95], [0.39, 3.42, 27.82], [3.31, 7.03, 38.32], [4.77, 6.16, 36.27], [3.3, 5.29, 35.19], [3.3, 7.02, 34.12], [4.77, 6.14, 32.06], [3.31, 7.05, 29.97], [3.31, 5.31, 28.88], [4.79, 6.24, 27.87], [1.84, 4.42, 38.32], [3.3, 3.55, 36.27], [1.83, 2.68, 35.19], [1.83, 4.41, 34.12], [3.3, 3.55, 32.05], [1.82, 4.44, 29.97], [1.86, 2.69, 28.93], [3.34, 3.58, 27.88], [0.37, 7.03, 38.32], [1.84, 6.16, 36.27], [0.37, 5.29, 35.19], [0.37, 7.02, 34.12], [1.84, 6.15, 32.06], [0.37, 7.03, 29.98], [0.35, 5.26, 28.85], [1.82, 6.16, 27.91], [4.77, 9.64, 38.32], [0.37, 8.77, 36.27], [4.77, 7.89, 35.19], [4.77, 9.63, 34.12], [0.36, 8.72, 32.07], [4.75, 9.59, 30.0], [4.76, 7.92, 28.86], [0.43, 8.8, 27.89], [3.31, 1.81, 38.32], [4.77, 0.94, 36.27], [3.3, 10.5, 35.19], [3.3, 1.8, 34.12], [4.76, 0.91, 32.07], [3.3, 1.81, 30.0], [3.32, 10.5, 28.95], [4.84, 0.97, 27.95], [1.84, 9.64, 38.32], [3.3, 8.77, 36.27], [1.83, 7.89, 35.19], [1.83, 9.63, 34.12], [3.3, 8.72, 32.08], [1.86, 9.6, 30.04], [1.86, 7.91, 28.9], [3.22, 8.86, 27.77], [0.37, 1.81, 38.32], [1.84, 0.94, 36.27], [0.37, 10.5, 35.19], [0.37, 1.8, 34.12], [1.85, 0.92, 32.08], [0.38, 1.83, 30.05], [0.34, 10.47, 29.02], [1.77, 0.88, 27.99]], "largest_force_eV_per_A": 0.046}, "notes_on_the_results": {"warnings": ["The slab of LaYO₃ carries a field, by which its levels are put 0.23 eV lower at the interface than in its middle. The values are less sure for that.", "LaYO₃'s bare levels, and so the dipole, are those of its partly filled plane, and may be far from a real surface's. So may the line-up, where the crystals hardly bond."]}, "run_times": ["structure search with the learned potential PET-MAD and D3 (144 atoms): 366 s on 16 vCPUs (AMD EPYC).", "r²SCAN+rVV10 potentials and edges of a bulk crystal in our DFT code (20 atoms): 8 s on 16 vCPUs (AMD EPYC).", "HSE06 band edges of a bulk crystal in our DFT code (20 atoms): 29 s on 60 vCPUs (AMD EPYC).", "r²SCAN+rVV10 relaxation of a slab in our DFT code (144 atoms): 1,809 s on 16 vCPUs (Intel Xeon).", "r²SCAN+rVV10 single point of a slab in our DFT code, 2 runs (144 atoms): 341 to 378 s each on 60 vCPUs (AMD EPYC, Intel Xeon).", "r²SCAN+rVV10 relaxation of a slab in our DFT code, 4 runs (64 to 144 atoms): 86 to 650 s each on 16 vCPUs (AMD EPYC, Intel Xeon).", "r²SCAN+rVV10 single point of a slab in our DFT code, 3 runs (64 to 80 atoms): 45 to 124 s each on 16 vCPUs (AMD EPYC, Intel Xeon)."]}